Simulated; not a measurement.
{"property": "wetting of a surface by a metal: the energies of its first pseudomorphic layers", "metal": "Rh", "substrate": "Ru(0001)", "series": ["Whole layers on Ru(0001), by the metal", "Whole layers of Rh, by the substrate"], "slab": "The slab was cut from the bulk crystal, and its lowest 2 atoms are held. Its cell has 8 atoms.", "method": "Plane-wave PAW DFT, with a dipole correction, a 18×18 k-mesh and 0.15 eV of Gaussian smearing, from which the energies are extrapolated to none. r²SCAN+rVV10 (cutoff 450 eV) chose the structures. PBEsol (420 eV), rev-vdW-DF2 (420 eV) and RPBE (420 eV) relaxed those again wherever they give a value, with no wider search. Each of these has its own lattice constant, with r²SCAN+rVV10's c/a. In the DFT code each final energy had a search for lower electronic states with collinear spins, which doesn't try every magnetic order. There is no spin–orbit, zero-point or thermal term, and no vibrations were calculated. The free atom is in each method's lowest state, which needn't be the real atom's.", "search": "Each layer has one atom in the face's smallest cell. It was relaxed from each deep hollow of the best stack so far. Each method then relaxed the best again from a shifted start with no symmetry, while the other places may be saddles. The buried layer began as the first, with its atom and the substrate's top one swapped. The face's smallest cell allows nothing with a longer period, such as a slightly denser or looser layer, a dislocation, a ripple, or an alloy or antiferromagnetic order within a layer, any of which could lie lower. The clean face is unreconstructed too, which favours wetting where the real one reconstructs.", "definitions": "A layer's energy is the best stack's with it less the best without it, for each atom, over the unstrained bulk metal. If the first is negative, a whole layer is lower than large islands on this bare surface, so the metal wets it in equilibrium. If it's positive, this pseudomorphic layer alone doesn't wet.", "known_errors": "This method missed our own mark against measurements. In r²SCAN+rVV10 the first layer's sign gave the observed growth in 29 of 35 pairs, and wrongly said 'wets' in 1 and 'does not wet' in 5, while guessing that metals alone are wetted gets 29. Most of the latter misses are cobalt's. Real growth needn't be in equilibrium, and no nitride or carbide was among those pairs. On twelve of their own faces, metals' layers, which should be zero, were within 0.04 eV of it (about 1% of their cohesive energies). The smallest cell can hold a layer that isn't stable. Growing a stack layer by layer can miss a lower one. ", "layers'_energies_over_the_bulk_metal_eV": {"layer 1": {"r²SCAN+rVV10": -0.3, "PBEsol": -0.3, "rev-vdW-DF2": -0.3, "RPBE": -0.3}, "layer 2": {"r²SCAN+rVV10": 0.06, "PBEsol": 0.07, "rev-vdW-DF2": 0.06, "RPBE": 0.05}, "layer 3": {"r²SCAN+rVV10": 0.03, "PBEsol": 0.04, "rev-vdW-DF2": 0.04, "RPBE": 0.04}}, "agreement_on_the_sign": {"layer 1": "all 4 methods agree", "layer 2": "all 4 methods agree", "layer 3": "too close to tell, as a value is within 0.04 eV of zero"}, "first_layer's_change_of_the_surface_energy_J_per_m2": {"r²SCAN+rVV10": -0.75, "PBEsol": -0.76, "rev-vdW-DF2": -0.75, "RPBE": -0.75}, "first_layer's_binding_against_free_atoms_eV": {"r²SCAN+rVV10": 6.08, "PBEsol": 6.97, "rev-vdW-DF2": 6.41, "RPBE": 5.29}, "first_layer_buried_under_the_substrate's_top_layer_over_lying_on_it_eV": {"r²SCAN+rVV10": 0.45, "PBEsol": 0.44, "rev-vdW-DF2": 0.43, "RPBE": 0.44}, "free_atom's_unpaired_electrons": {"r²SCAN+rVV10": 3.0, "PBEsol": 3.0, "rev-vdW-DF2": 3.0, "RPBE": 3.0}, "bulk_metal_cohesive_energy_eV": {"r²SCAN+rVV10": 5.79, "PBEsol": 6.68, "rev-vdW-DF2": 6.11, "RPBE": 4.99}, "in_r²SCAN+rVV10": {"surface_cell_ang": [[2.697, 0.0], [1.348, 2.335]], "bulk_metal": "fcc, with a = 3.788 Å", "principal_strains_of_the_layers_percent": {"against its own fcc (111)": [0.7, 0.7]}, "clean_slab": {"work_function_eV": 5.11}, "with 1 layer": {"neighbours_beneath_from_the_first_layer_up": ["3 Ru at 2.63 Å, and straight above Ru at a depth of 4.21 Å"], "top_layer's_other_places_over_this_one_eV": {"3 Ru at 2.65 Å": 0.06}, "bader_charges_from_the_first_layer_up_e": [-0.13], "Hirshfeld_moments_from_the_first_layer_up_muB": [0.0], "top_layer's_d_band_centre_within_-10_to_8_eV_of_the_Fermi_level_eV": -2.0, "work_function_eV": 5.13, "atoms_ang": ["Ru 0.000 0.000 2.000", "Ru 2.697 1.557 4.127", "Ru 0.000 0.000 6.248", "Ru 2.697 1.557 8.386", "Ru 0.000 0.000 10.508", "Ru 2.697 1.557 12.649", "Ru 0.000 0.000 14.776", "Ru 2.697 1.557 16.873", "Rh 4.045 2.336 18.988"]}, "with 2 layers": {"neighbours_beneath_from_the_first_layer_up": ["3 Ru at 2.64 Å, and straight above Ru at a depth of 4.24 Å", "3 Rh at 2.68 Å"], "top_layer's_other_places_over_this_one_eV": {"3 Rh at 2.67 Å, and straight above Ru at a depth of 4.30 Å": 0.01}, "bader_charges_from_the_first_layer_up_e": [-0.01, -0.06], "Hirshfeld_moments_from_the_first_layer_up_muB": [0.09, 0.33], "top_layer's_d_band_centre_within_-10_to_8_eV_of_the_Fermi_level_eV": -1.8, "work_function_eV": 5.22, "atoms_ang": ["Ru 0.000 0.000 2.000", "Ru 2.697 1.557 4.127", "Ru 0.000 0.000 6.242", "Ru 2.697 1.557 8.383", "Ru 0.000 0.000 10.509", "Ru 2.697 1.557 12.632", "Ru 0.000 0.000 14.768", "Ru 2.697 1.556 16.871", "Rh 4.045 2.334 19.006", "Rh 5.393 3.113 21.183"]}, "with 3 layers": {"neighbours_beneath_from_the_first_layer_up": ["3 Ru at 2.66 Å, and straight above Ru at a depth of 4.26 Å", "3 Rh at 2.70 Å", "3 Rh at 2.64 Å, and straight above Ru at a depth of 6.50 Å"], "top_layer's_other_places_over_this_one_eV": {"3 Rh at 2.66 Å, and straight above Rh at a depth of 4.37 Å": 0.05}, "bader_charges_from_the_first_layer_up_e": [-0.06, 0.03, -0.04], "Hirshfeld_moments_from_the_first_layer_up_muB": [-0.03, 0.23, 0.48], "top_layer's_d_band_centre_within_-10_to_8_eV_of_the_Fermi_level_eV": -1.91, "work_function_eV": 5.21, "atoms_ang": ["Ru 0.000 0.000 2.000", "Ru 2.697 1.557 4.127", "Ru 0.000 0.000 6.244", "Ru 2.697 1.557 8.382", "Ru 0.000 0.000 10.508", "Ru 2.697 1.557 12.640", "Ru 0.000 0.000 14.765", "Ru 2.697 1.557 16.865", "Rh 4.045 2.336 19.023", "Rh 5.393 3.114 21.231", "Rh 6.742 3.893 23.368"]}, "with the buried layer": {"top_atoms_ang": ["Ru 2.697 1.562 12.643", "Ru 0.000 0.006 14.738", "Rh 2.697 1.563 16.917", "Ru 4.045 2.342 19.017"]}}, "run_times": ["r²SCAN+rVV10 relaxation of a bulk metal in the DFT code, 2 runs (1 to 2 atoms): 9 to 12 s each on 8 vCPUs (AMD EPYC).", "r²SCAN+rVV10 relaxation of a clean slab (8 atoms): 75 s on 16 vCPUs (AMD EPYC).", "r²SCAN+rVV10 relaxation of whole layers, with the search for lower states, in the DFT code, 8 runs (9 to 11 atoms): 159 to 392 s each on 8 vCPUs (AMD EPYC).", "r²SCAN+rVV10 relaxation of whole layers from a shifted start, with no symmetry, in the DFT code, 4 runs (9 to 11 atoms): 57 to 139 s each on 8 vCPUs (AMD EPYC).", "PBEsol relaxation of a bulk metal in the DFT code, 2 runs (1 to 2 atoms): 8 s each on 8 vCPUs (AMD EPYC).", "PBEsol relaxation of a clean slab (8 atoms): 5 s on 16 vCPUs (AMD EPYC).", "PBEsol relaxation of whole layers, with the search for lower states, in the DFT code, 4 runs (9 to 11 atoms): 82 to 148 s each on 8 vCPUs (AMD EPYC).", "PBEsol relaxation of whole layers from a shifted start, with no symmetry, in the DFT code, 4 runs (9 to 11 atoms): 37 to 49 s each on 8 vCPUs (AMD EPYC).", "rev-vdW-DF2 relaxation of a bulk metal in the DFT code, 2 runs (1 to 2 atoms): 8 to 9 s each on 8 vCPUs (AMD EPYC).", "rev-vdW-DF2 relaxation of a clean slab (8 atoms): 6 s on 16 vCPUs (AMD EPYC).", "rev-vdW-DF2 relaxation of whole layers, with the search for lower states, in the DFT code, 4 runs (9 to 11 atoms): 92 to 149 s each on 8 vCPUs (AMD EPYC).", "rev-vdW-DF2 relaxation of whole layers from a shifted start, with no symmetry, in the DFT code, 4 runs (9 to 11 atoms): 42 to 60 s each on 8 vCPUs (AMD EPYC).", "RPBE relaxation of a bulk metal in the DFT code, 2 runs (1 to 2 atoms): 8 s each on 8 vCPUs (AMD EPYC).", "RPBE relaxation of a clean slab (8 atoms): 5 s on 16 vCPUs (AMD EPYC).", "RPBE relaxation of whole layers, with the search for lower states, in the DFT code, 4 runs (9 to 11 atoms): 53 to 96 s each on 8 vCPUs (AMD EPYC).", "RPBE relaxation of whole layers from a shifted start, with no symmetry, in the DFT code, 4 runs (9 to 11 atoms): 35 to 42 s each on 8 vCPUs (AMD EPYC).", "r²SCAN+rVV10 single point of a clean slab, with the search for lower states, in the DFT code (8 atoms): 68 s on 16 vCPUs (AMD EPYC).", "r²SCAN+rVV10 states of a free atom in the DFT code (1 atoms): 35 s on 8 vCPUs (AMD EPYC).", "PBEsol single point of a clean slab, with the search for lower states, in the DFT code (8 atoms): 31 s on 16 vCPUs (AMD EPYC).", "PBEsol states of a free atom in the DFT code (1 atoms): 15 s on 8 vCPUs (AMD EPYC).", "rev-vdW-DF2 single point of a clean slab, with the search for lower states, in the DFT code (8 atoms): 32 s on 16 vCPUs (AMD EPYC).", "rev-vdW-DF2 states of a free atom in the DFT code (1 atoms): 26 s on 8 vCPUs (AMD EPYC).", "RPBE single point of a clean slab, with the search for lower states, in the DFT code (8 atoms): 35 s on 16 vCPUs (AMD EPYC).", "RPBE states of a free atom in the DFT code (1 atoms): 13 s on 8 vCPUs (AMD EPYC)."]}